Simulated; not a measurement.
{"series": "Adsorption of OH on the H-ended close-packed faces of group IV", "what_changes": "the crystal", "about": "These values are gathered from the members' own records, and the series may have further members that aren't given here. A pair of members is compared in the methods that have both. The methods disagree on it if two put it in opposite orders, each by more than any stated margin, and it's otherwise too close to tell if one is within that margin. Signs are counted likewise. A percentage is null where the mean size is within the margin. Agreement between methods doesn't show that they're right.", "quantities": [{"quantity": "adsorption energy, in eV", "methods_and_checks": ["Plane-wave PAW DFT, with one adsorbate in a periodic slab's cell. A learned potential proposed the poses, r²SCAN+rVV10 relaxed the best, and the other functionals took its lowest structure, which they relaxed again on metals and left as it was elsewhere, so another form may be lower in them. Each value is for the lowest structure found in which the adsorbate stays whole, counted from the clean slab and the free adsorbate, and is negative for binding. A member that reacted in every start, or in effect in its lowest structure, is missing. Reactions weren't searched for and no barrier was calculated, so a member with no remark on a lower product may be only metastable too. Members can also differ in their cell, as each one's coverage shows, and unlike surfaces in their slab's thickness and in how fully they're ended."], "members": [{"member": "4H-SiC(000-1), with one H on each top C atom", "note": "1.0 per nm²; O bonded to the surface's Si at 1.69 Å, with 1 Si–C bond of the slab opened; its class is unchecked against measurements", "r²SCAN+rVV10": -1.56, "rev-vdW-DF2": -1.57, "RPBE-D3": -1.45, "HSE06-D3": -1.28, "ωB97M-V": -1.35}, {"member": "4H-SiC(0001), with one H on each top Si atom", "note": "1.0 per nm²; O bonded to the surface's Si at 1.88 Å; on a denser k-mesh than usual; this state may have a partly filled band, so its energy may depend more than usual on the coverage; the search also met a lower product of a reaction, at -1.48 eV in r²SCAN+rVV10; its class is unchecked against measurements; its own record has a doubt", "r²SCAN+rVV10": -0.35, "rev-vdW-DF2": -0.66, "RPBE-D3": -0.33}, {"member": "Si(111), with one H on each top Si atom", "note": "0.9 per nm²; O bonded to the surface's Si at 1.66 Å, with 1 Si–Si bond of the slab opened; its class is unchecked against measurements", "r²SCAN+rVV10": -2.11, "rev-vdW-DF2": -2.23, "RPBE-D3": -2.01, "HSE06-D3": -2.03, "ωB97M-V": -2.03}], "agreement": {"margin": 0.05, "all methods": {"on_each_member's_sign": {"agree": 3, "disagree": 0}, "on_each_pair's_order": {"agree": 3, "disagree": 0}}, "rev-vdW-DF2 against r²SCAN+rVV10": {"on_each_member's_sign": {"agree": 3, "disagree": 0}, "on_each_pair's_order": {"agree": 3, "disagree": 0}, "mean_difference": -0.147, "mean_absolute_difference_as_percent_of_the_mean_size": 10.9, "mean_absolute_difference_in_changes_between_members_as_percent_of_their_mean_size": 17.0}, "RPBE-D3 against r²SCAN+rVV10": {"on_each_member's_sign": {"agree": 3, "disagree": 0}, "on_each_pair's_order": {"agree": 3, "disagree": 0}, "mean_difference": 0.0767, "mean_absolute_difference_as_percent_of_the_mean_size": 5.7, "mean_absolute_difference_in_changes_between_members_as_percent_of_their_mean_size": 5.1}, "HSE06-D3 against r²SCAN+rVV10": {"on_each_member's_sign": {"agree": 2, "disagree": 0}, "on_each_pair's_order": {"agree": 1, "disagree": 0}, "mean_difference": 0.18, "mean_absolute_difference_as_percent_of_the_mean_size": 9.8, "mean_absolute_difference_in_changes_between_members_as_percent_of_their_mean_size": 36.4}, "ωB97M-V against r²SCAN+rVV10": {"on_each_member's_sign": {"agree": 2, "disagree": 0}, "on_each_pair's_order": {"agree": 1, "disagree": 0}, "mean_difference": 0.145, "mean_absolute_difference_as_percent_of_the_mean_size": 7.9, "mean_absolute_difference_in_changes_between_members_as_percent_of_their_mean_size": 23.6}}}]}